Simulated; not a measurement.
{"formula": "LaMgRhSn2", "space_group": "P4/nmm", "property": "Bader charges", "method": {"name": "r²SCAN, with Bader's analysis of the density", "program": "our DFT code", "known_error": "In our tests on over 100 crystals, our DFT code's and VASP's mean charges of an element differed by 0.01 e in the median, and by about 0.3 e at most, in perchlorates, where our DFT code's match a calculation with all the electrons."}, "notes": ["Sites are numbered by element in the order of the structure's list, and are given only where an element's atoms differ by 0.05 e or more.", "A Bader charge is not an oxidation state: in a salt it's usually smaller, and in an alloy it also counts how the atoms share the space.", "Our own script averages the atoms' charges, and gives any maximum of the density on a bond between two like atoms of a non-metal or metalloid to those atoms.", "Electrons between the atoms, as in an electride, count as an atom's unless the density has a maximum there.", "The values leave out spin–orbit coupling."], "values": {"mean_charges_e": {"La": 1.55, "Mg": 1.43, "Rh": -1.15, "Sn": -0.91}, "charges_of_unlike_sites_e": {"Sn1": 0.19, "Sn2": -2.02}, "mean_basin_volumes_Å3": {"La": 24.3, "Mg": 8.3, "Rh": 22.9, "Sn": 32.8}}, "structure": {"origin_choice": 2, "cell": {"a": 4.575, "c": 11.58}, "sites": [["La", "2c", 0.25, 0.25, 0.275], ["Mg", "2a", 0.75, 0.25, 0], ["Rh", "2c", 0.25, 0.25, 0.6164], ["Sn", "2b", 0.75, 0.25, 0.5], ["Sn", "2c", 0.25, 0.25, 0.8407]], "relaxed_in": "r²SCAN", "starting_structure": "a guess, made by putting other elements into another crystal's structure, and relaxing or resizing it with learned potentials"}, "ground_state": {"method": "r²SCAN", "program": "our DFT code", "energy_above_hull_meV_per_atom": 0, "magnetic_order": "none"}, "run_times": {"this_property": ["Our DFT code, r²SCAN single point with Bader charges (10 atoms, 384 k-points): 25 s on 4 vCPUs (AMD EPYC)."]}}